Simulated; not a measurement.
{"material": "P4mm PbTiO₃(100) on I4₁/a BaWO₄(001)", "family": "junctions of semiconductors and insulators", "design": {"substrate": "BaWO4", "film": "PbTiO3", "fit": 1}, "method": "One abrupt interface between two stoichiometric slabs in vacuum, at 0 K, with the film strained to the substrate. Indices are on the axes of each space group's standard setting. Each crystal was relaxed beforehand in r²SCAN+rVV10 in VASP. The learned potential PET-MAD ranked its faces and endings, and with D3 chose the arrangement, and but for magnetic metals and some other magnets set the film's thinning and inner displacements and each slab's far face, which DFT holds as they are. r²SCAN+rVV10 in our DFT code (PAW, 480 eV, dipole correction) relaxed up to 6 Å on each side of the interface, and the same atoms of each slab alone, for up to three pairs of endings. The values are those of the pair with the highest work of separation less the cost of its two cuts, which is the potential's less what the bare slabs gain in DFT. Band edges are those of the unstrained bulk crystals in HSE06, plus any spin–orbit shift from r²SCAN in VASP, lined up by the atoms' potentials in each slab's middle, and followed to the interface along any field there.", "check_against_measurements": {"summary": "The valence offsets were compared with published measurements on 103 pairs, whatever face was measured, and the conduction offsets on 40, many of them derived from measured gaps. They were 0.91 and 0.93 eV off (root mean square). Half of the valence offsets were within 0.38 eV, but 19 missed by over 1 eV, and the worst by 3.9 eV. Sorted afterwards, those with a face that is said to be made neutral by a partly filled plane, or with a warning of a field, did no better than predicting no change, and those with a gap of over 6 eV were about 1.2 eV off. The work and the dipole are unchecked. About a fifth of the library was added after this comparison: most of its magnets, ordered alloys and semimetals, every crystal of over 24 atoms, and those with Pr, Nd or a noble gas.", "properties": {"valence offset": {"bar": "missed, with a mean error in a change of 0.92 eV, against a bar of 0.35 and 1.76 for predicting no change", "least_change_taken_as_resolved": "0.95 eV"}, "conduction offset": {"bar": "missed, with a mean error in a change of 0.70 eV, against a bar of 0.35 and 1.42 for predicting no change", "least_change_taken_as_resolved": "0.95 eV"}}}, "known_limit": "Our DFT code often warns that a k-mesh, which is shifted off Γ, lacks the crystal's symmetry. For 107 bulk crystals with that warning, the HSE06 gaps were within 0.1 eV of VASP's. Its effect on the slabs is untested.", "warnings": ["Nothing tests how far the two crystals would react in time, or whether this interface could be grown. Other faces, endings or oxygen contents can give very different values."], "substrate": {"formula": "BaWO4", "space_group": "I4_1/a", "lattice_lengths_A": [5.609, 5.609, 12.56], "face": "(001)", "cells_in_the_ending": 1, "outer_planes_before_relaxing": "O₂, BaW at 1.0 Å, O₂ at 2.0 Å", "on_the_relaxed_bare_face": "each element's outermost atom lies at a depth of 0.0 Å for O, 0.9 Å for Ba and 1.0 Å for W", "hse06_gap_eV": 6.22, "r2scan_rvv10_gap_without_spin_orbit_coupling_eV": 5.19, "spin_orbit_coupling_included": true, "bare_ionisation_energy_eV": 8.03, "bare_electron_affinity_eV": 1.81}, "film": {"formula": "PbTiO3", "space_group": "P4mm", "lattice_lengths_A": [3.895, 3.895, 4.133], "face": "(100)", "cells_in_the_ending": 1, "outer_planes_before_relaxing": "TiO₂, PbO at 1.9 Å", "on_the_relaxed_bare_face": "each element's outermost atom lies at a depth of 0.0 Å for O, 0.1 Å for Ti and 1.8 Å for Pb", "note": "The lattice lengths are the unstrained crystal's, and the bare levels the strained film's.", "hse06_gap_eV": 2.86, "r2scan_rvv10_gap_without_spin_orbit_coupling_eV": 2.0, "spin_orbit_coupling_included": true, "bare_ionisation_energy_eV": 6.17, "bare_electron_affinity_eV": 3.31}, "fit": "2 cells of PbTiO₃(100) on 1 of BaWO₄(001), with [01-1] along [100], in 31.5 Å² and 86 atoms; the film is strained by +1.8% and −4.0% in the plane and +0.9% along its normal", "values": {"valence_offset_eV": 2.43, "conduction_offset_eV": -0.93, "work_of_separation_J_per_m2": 1.16, "shortest_distance_across_A": 2.17, "interface_dipole_eV": 0.57, "alignment": "straddling (type I), with the lower conduction edge in PbTiO₃ and the higher valence edge in PbTiO₃"}, "standard_errors": {}, "definitions": {"valence_offset_eV": "The film's valence edge less the substrate's.", "conduction_offset_eV": "The film's conduction edge less the substrate's.", "work_of_separation_J_per_m2": "The energy to part the interface into two relaxed slabs, with the film still strained.", "shortest_distance_across_A": "The shortest distance between an atom of the substrate and one of the film.", "interface_dipole_eV": "How far joining raises the film's levels against the substrate's, from where a common vacuum level puts them."}, "search": ["the learned potential PET-MAD, with D3's dispersion, relaxed 64 placings of 2 pairs of endings, and has a work of separation of 1.22 J/m² for this one", "BaWO₄ ends, before relaxing and in one cell of its face, in O₂, BaW at 1.0 Å, O₂ at 2.0 Å", "PbTiO₃ ends, before relaxing and in one cell of its face, in TiO₂, PbO at 1.9 Å"], "other_endings": ["in the same DFT with PbTiO₃ ending in PbO, TiO₂ at 1.9 Å, which ranks 0.65 J/m² behind: valence offset +2.61 eV, conduction offset −0.75 eV, dipole −0.22 eV and work of separation 0.50 J/m², with a bare ionisation energy of 5.21 eV for PbTiO₃ and Pb–O nearest across (its joined cell's furthest atom, of O, moved 0.27 Å)"], "bonding": "shortest distance across 2.17 Å (Ti–O, the film's atom first); contacts within 1.17 times their covalent radii and 0.7 Å of both atoms' shortest: Ti–O 6.4 per nm² at 2.17–2.19 Å, O–Ba 3.2 per nm² at 2.62 Å", "structure": {"cell_A": [[5.609, 0.0, 0.0], [0.0, 5.609, 0.0], [0.0, 0.0, 50.4]], "symbols": "O O Ba W O O O O Ba W O O O O Ba W O O O O Ba W O O O O Ba W O O O O Ba W O O Pb O Ti O O Pb O Ti O O Pb O Ti O O Pb O Ti O O Pb O Ti O O Pb O Ti O O Pb O Ti O O Pb O Ti O O Pb O Ti O O Pb O Ti O O", "substrate_atoms": 36, "positions_from_the_learned_potential_A": [[1.21, 3.6, 6.68], [4.38, 2.01, 6.68], [2.81, 5.61, 7.6], [5.61, 2.8, 7.69], [4.8, 4.11, 8.64], [0.81, 1.49, 8.62], [3.53, 1.51, 9.76], [2.08, 4.1, 9.76], [0.0, 0.0, 10.75], [2.81, 2.8, 10.75], [1.51, 2.09, 11.75], [4.1, 3.52, 11.75], [4.1, 0.72, 12.89], [1.51, 4.89, 12.89], [0.0, 2.8, 13.89], [2.8, 0.0, 13.89], [2.09, 1.3, 14.89], [3.52, 4.31, 14.89], [0.72, 4.31, 16.03], [4.89, 1.3, 16.03], [2.8, 2.8, 17.03], [0.0, 0.0, 17.03], [4.31, 4.89, 18.03], [1.3, 0.72, 18.03], [1.3, 3.52, 19.17], [4.31, 2.09, 19.17], [2.83, 0.01, 20.11], [0.01, 2.78, 20.16], [4.82, 4.01, 21.2], [0.68, 1.43, 21.14], [3.5, 1.43, 22.54], [1.93, 3.91, 21.99], [0.05, 5.48, 23.34], [2.62, 2.82, 23.21], [1.2, 2.22, 24.12], [3.62, 3.92, 24.21], [0.77, 4.98, 43.67], [0.92, 1.63, 43.72], [0.84, 1.9, 41.86], [5.04, 3.05, 41.83], [2.34, 3.05, 41.84], [0.81, 4.85, 39.81], [0.9, 1.63, 39.84], [0.84, 1.91, 37.89], [5.07, 3.06, 37.9], [2.32, 3.06, 37.9], [0.77, 4.84, 35.93], [0.92, 1.64, 35.93], [0.84, 1.91, 33.96], [5.07, 3.06, 33.97], [2.32, 3.06, 33.97], [0.77, 4.84, 32.0], [0.92, 1.64, 32.0], [0.85, 1.89, 30.05], [5.08, 3.09, 30.01], [2.3, 3.07, 30.01], [0.84, 4.73, 27.99], [0.83, 1.55, 28.1], [0.88, 1.93, 26.25], [5.13, 3.11, 26.3], [2.29, 3.09, 26.42], [3.57, 2.17, 43.67], [3.72, 4.43, 43.72], [3.64, 4.7, 41.86], [2.23, 0.24, 41.83], [5.14, 0.24, 41.84], [3.62, 2.05, 39.81], [3.7, 4.44, 39.84], [3.64, 4.71, 37.89], [2.27, 0.25, 37.9], [5.13, 0.25, 37.9], [3.57, 2.03, 35.93], [3.72, 4.45, 35.93], [3.64, 4.71, 33.96], [2.27, 0.25, 33.97], [5.13, 0.25, 33.97], [3.57, 2.03, 32.0], [3.72, 4.45, 32.0], [3.66, 4.74, 30.06], [2.26, 0.28, 30.09], [5.1, 0.28, 30.14], [3.69, 2.0, 28.04], [3.72, 4.62, 28.08], [3.61, 4.73, 26.19], [2.19, 0.23, 26.02], [5.01, 0.3, 25.9]], "relaxed_positions_A": [[1.21, 3.6, 6.68], [4.38, 2.01, 6.68], [2.81, 5.61, 7.6], [5.61, 2.8, 7.69], [4.8, 4.11, 8.64], [0.81, 1.49, 8.62], [3.53, 1.51, 9.76], [2.08, 4.1, 9.76], [0.0, 0.0, 10.75], [2.81, 2.8, 10.75], [1.51, 2.09, 11.75], [4.1, 3.52, 11.75], [4.1, 0.72, 12.89], [1.51, 4.89, 12.89], [0.0, 2.8, 13.89], [2.8, 0.0, 13.89], [2.09, 1.3, 14.89], [3.52, 4.31, 14.89], [0.72, 4.31, 16.03], [4.89, 1.3, 16.03], [2.8, 2.8, 17.03], [0.0, 0.0, 17.03], [4.31, 4.89, 18.03], [1.3, 0.72, 18.03], [1.3, 3.52, 19.17], [4.31, 2.09, 19.17], [2.85, 0.0, 20.15], [0.02, 2.77, 20.17], [4.82, 3.99, 21.21], [0.67, 1.4, 21.12], [3.51, 1.41, 22.53], [1.92, 3.85, 21.93], [0.08, 5.45, 23.39], [2.61, 2.8, 23.18], [1.18, 2.22, 24.08], [3.59, 3.93, 24.16], [0.74, 5.0, 43.66], [0.89, 1.65, 43.7], [0.81, 1.92, 41.85], [5.01, 3.07, 41.82], [2.31, 3.07, 41.82], [0.79, 4.87, 39.8], [0.87, 1.65, 39.82], [0.81, 1.93, 37.88], [5.05, 3.08, 37.88], [2.3, 3.08, 37.88], [0.74, 4.86, 35.92], [0.89, 1.66, 35.92], [0.81, 1.93, 33.95], [5.05, 3.08, 33.95], [2.3, 3.08, 33.95], [0.74, 4.86, 31.99], [0.89, 1.66, 31.99], [0.82, 1.91, 30.04], [5.06, 3.11, 29.98], [2.27, 3.1, 29.98], [0.8, 4.74, 27.98], [0.81, 1.56, 28.08], [0.85, 1.95, 26.24], [5.11, 3.14, 26.28], [2.26, 3.1, 26.39], [3.55, 2.19, 43.66], [3.7, 4.46, 43.7], [3.62, 4.72, 41.85], [2.21, 0.26, 41.82], [5.12, 0.26, 41.82], [3.59, 2.07, 39.8], [3.68, 4.46, 39.82], [3.62, 4.74, 37.88], [2.24, 0.27, 37.88], [5.1, 0.27, 37.88], [3.55, 2.06, 35.92], [3.7, 4.47, 35.92], [3.62, 4.74, 33.95], [2.24, 0.27, 33.95], [5.1, 0.27, 33.95], [3.55, 2.06, 31.99], [3.7, 4.47, 31.99], [3.63, 4.76, 30.05], [2.24, 0.31, 30.07], [5.07, 0.31, 30.11], [3.66, 2.0, 28.03], [3.69, 4.66, 28.05], [3.57, 4.74, 26.18], [2.14, 0.24, 25.98], [4.96, 0.33, 25.86]], "largest_force_eV_per_A": 0.076}, "run_times": ["structure search with the learned potential PET-MAD and D3 (86 atoms): 285 s on 16 vCPUs (AMD EPYC).", "r²SCAN+rVV10 potentials and edges of a bulk crystal in our DFT code, 2 runs (5 to 12 atoms): 4 to 6 s each on 16 vCPUs (AMD EPYC).", "HSE06 band edges of a bulk crystal in our DFT code, 2 runs (5 to 12 atoms): 10 to 25 s each on 16 vCPUs (AMD EPYC, Intel Xeon).", "r²SCAN+rVV10 relaxation of a slab in our DFT code, 5 runs (36 to 86 atoms): 29 to 435 s each on 16 vCPUs (AMD EPYC, Intel Xeon).", "r²SCAN+rVV10 single point of a slab in our DFT code, 5 runs (36 to 86 atoms): 15 to 72 s each on 16 vCPUs (AMD EPYC, Intel Xeon)."]}